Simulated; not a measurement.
{"formula": "CoAl2S4", "space_group": "Fd-3m", "property": "altermagnetism and spin splitting", "method": {"name": "r²SCAN", "program": "dft", "known_error": "Its classing of a given order agreed with a second analysis for all 137 antiferromagnets in our tests, so it is as sure as the calculated order and structure."}, "notes": ["These values belong to the calculated collinear order, which may well not be the real one, and another order would have others.", "In the calculated order, spins are opposed in half of the Co–Co pairs at 4.32 Å. The real crystal's pattern can be another.", "The remaining notes are on the crystal's structure and ground state.", "r²SCAN can choose the wrong magnetic order, or give one to a crystal that really has none."], "caution": "The crystal's structure or ground state is in some doubt; see the notes after the results.", "structure": {"origin_choice": 2, "cell": {"a": 9.968}, "sites": [["Co", "8a", 0.125, 0.125, 0.125], ["Al", "16d", 0.5, 0.5, 0.5], ["S", "32e", 0.2582, 0.2582, 0.2582]], "relaxed_in": "r²SCAN", "starting_structure": "a guess, made by putting other elements into another crystal's structure, and relaxing or resizing it with learned potentials"}, "values": {"is_altermagnet": false, "largest_spin_moment_within_a_sphere_μB": 2.35}, "ground_state": {"method": "r²SCAN", "program": "dft", "energy_above_hull_meV_per_atom": 0, "magnetic_order": "antiferromagnetic"}, "notes_on_the_results": {"notes": ["It isn't an altermagnet, since a translation takes one spin's atoms to the other's, which makes the two spins' bands the same at every k-point. None of the orders that were searched is one.", "The remaining notes are on the crystal's structure and ground state.", "Without a U, the gap in r²SCAN of a compound with moments on an open d shell can be several times too narrow."]}}